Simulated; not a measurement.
{"formula": "EuGaAl3", "space_group": "I4mm", "property": "orbital make-up of the electronic states", "method": {"name": "r²SCAN, with Löwdin's projections of the states", "program": "our DFT code", "known_error": "In our tests on 61 crystals, our DFT code and VASP agreed within 0.05 eV on a centre and 1 point on a share nine times in ten, but another choice of orbitals often changes a share by 10 to 60% of itself, and typically moves a centre by 0.1 eV, or by 0.3 for an early metal's d and 0.7 for a metal's p."}, "notes": ["Our DFT code projects the states on free atoms' orbitals, made orthogonal by Löwdin's method, and our own script averages over energy, so counts and shares are approximate.", "A shell's centre is the mean energy of the middle 80% of its filled states, over all its element's atoms, and its marks are the means around their 10% and 90% points. Its count includes its share of the bonds, so a formally empty shell has one too.", "Energies are from the Fermi level, and states are counted down to −12 eV, or −17 for Eu 5d, Ga 4s, Ga 4p and Al 3p. A shell may have gaps between its marks, so its centre is a mean and needn't be a level. Weight in a distant band can pull a mark far out, and the centre too.", "Densities of states are of both spins, and are converged to about 5%, except beside narrow peaks and in dips. Those at the Fermi level are averaged over about 0.1 eV, so beside a steep edge they take in its tail.", "The rest of the states lies in shells that aren't named, such as most elements' outer s, or in no orbital, as between the atoms. Most metals' empty p shells aren't projected on, so their neighbours' counts and shares take in part of that weight.", "The d shell of Eu is wide enough to take in part of the neighbours' states, so its weight in the filled states and at the Fermi level can be too high.", "These states are calculated without spin–orbit coupling, which would split Eu 4f.", "The remaining notes are on the crystal's structure and ground state.", "r²SCAN puts Eu's filled 4f levels too high, which narrows the gap of a compound of divalent Eu or closes it, and its volume can be 5% too small.", "r²SCAN can choose the wrong magnetic order in a metal."], "values": {"filled_shells": {"Eu 5d": {"electrons_per_atom": 1.8, "centre_eV": -3.14, "lower_mark_eV": -7.8, "upper_mark_eV": -0.6}, "Eu 4f": {"electrons_per_atom": 6.8, "centre_eV": -0.61, "lower_mark_eV": -0.7, "upper_mark_eV": -0.5}, "Ga 4s": {"electrons_per_atom": 1.0, "centre_eV": -7.41, "lower_mark_eV": -9.7, "upper_mark_eV": -3.2}, "Ga 4p": {"electrons_per_atom": 2.3, "centre_eV": -3.35, "lower_mark_eV": -6.9, "upper_mark_eV": -1.1}, "Al 3p": {"electrons_per_atom": 2.1, "centre_eV": -3.69, "lower_mark_eV": -8.1, "upper_mark_eV": -1.1}}, "states_at_the_fermi_level_per_eV_per_atom": 0.31, "mean_states_per_eV_per_atom_in_ranges_from_the_fermi_level": {"−1.5 to 0 eV": 1.16, "−0.3 to 0 eV": 0.29, "0 to 0.3 eV": 0.38, "0 to 1.5 eV": 0.44}, "shares_at_the_fermi_level_percent": {"Al 3p": 29, "Eu 5d": 19, "Eu 4f": 17, "Ga 4p": 12, "Ga 4s": 4, "the rest": 18}, "states_at_the_fermi_level_per_eV_per_atom_of_its_element": {"Eu 5d": 0.3, "Eu 4f": 0.27, "Ga 4s": 0.068, "Ga 4p": 0.19, "Al 3p": 0.15}}, "structure": {"cell": {"a": 4.304, "c": 11.018}, "sites": [["Eu", "2a", 0, 0, 0], ["Ga", "2a", 0, 0, 0.3884], ["Al", "2a", 0, 0, 0.6151], ["Al", "4b", 0, 0.5, 0.2539]], "relaxed_in": "r²SCAN", "starting_structure": "a guess, made by putting other elements into another crystal's structure, and relaxing or resizing it with learned potentials"}, "ground_state": {"method": "r²SCAN", "program": "our DFT code", "energy_above_hull_meV_per_atom": 0, "magnetic_order": "ferromagnetic"}, "notes_on_the_results": {"notes": ["Within 1.5 eV of the Fermi level the density of states, per eV and atom and averaged over about 0.1 eV, is highest (5.69) at −0.60 eV. It stays above half of that from −0.72 to −0.53 eV. Within 1.5 eV of the Fermi level it is lowest (0.26) at −0.05 eV."]}, "run_times": {"this_property": ["Our DFT code, r²SCAN single point with density of states (5 atoms, 9×9×9 k-mesh, 16×16×16 k-mesh for the density of states, spin-polarised): 46 s on 16 vCPUs (Intel Xeon)."]}}